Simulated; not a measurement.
{"series": "Selective deposition: Hf(OtBu)₄ [tetrakis(tert-butoxo)hafnium] on a layer of each inhibitor on bare Ru(0001)", "what_changes": "the inhibitor", "about": "These values are gathered from the members' own records, and the series may have further members that aren't given here. A pair of members is compared in the methods that have both. The methods disagree on it if two put it in opposite orders, each by more than any stated margin, and it's otherwise too close to tell if one is within that margin. Signs are counted likewise. A percentage is null where the mean size is within the margin. Agreement between methods doesn't show that they're right.", "quantities": [{"quantity": "the whole precursor's adsorption energy on the full layer, in eV", "methods_and_checks": ["Plane-wave PAW DFT on slabs in the DFT code. Learned potentials proposed the structures, r²SCAN+rVV10 converged them, and any other method is a single point on those. Energies have no zero-point terms. Each member has the fastest of its searched reactions, by transition-state theory at 250 °C and 10 Pa, so the sort can change along the series. A product can fall back until its by-product leaves, or until a further step uses it up, which is assumed to take a second. An H atom that splits off an arriving molecule on a metal is assumed not to return. The layer is one packing in a small periodic cell, on an ideal slab, and a missing molecule repeats in every cell. A real layer has a range of gaps, and boundaries and dirt, and can spread aside to make room. A co-reactant can also change it, as by hydrolysing a silane's remaining ligands. So these numbers don't say whether a real film grows. No barrier in a layer has been checked against a measurement. Forty cases on layers were searched again, from another seed and with twice the effort. In r²SCAN+rVV10, 76 bound states moved by 0.06 eV on average (5% of the binding), and three were lower by 0.2 to 0.9 eV. 126 reactions' tops moved by 0.15 eV (13% of their mean distance from the gas's level): 12 were lower by 0.2 to 1.3 eV, and 14 higher by 0.2 to 1.0. So the fastest rate at 250 °C moved over a hundredfold on 17 of 75 faces. Both searches share their potentials and their rules for sites, and can miss the same path. These are calculated steps on ideal slabs, and no forecast of whether or where a film grows, even where the methods agree. A rule that we built on such steps called 22 of 50 published cases of selective deposition rightly (44%), where always saying “no selectivity” gets 25."], "members": [{"member": "AcOH [acetic acid]", "r²SCAN+rVV10": -0.75, "rev-vdW-DF2": -0.63, "optB88-vdW": -1.01}, {"member": "BuSH [butanethiol]", "r²SCAN+rVV10": -0.78, "rev-vdW-DF2": -0.65, "optB88-vdW": -1.08}, {"member": "EtOH [ethanol]", "r²SCAN+rVV10": -0.87, "rev-vdW-DF2": -0.73, "optB88-vdW": -1.15}, {"member": "Hacac [acetylacetone (enol)]", "rev-vdW-DF2": -0.99, "optB88-vdW": -1.49}, {"member": "Si(nPr)(OMe)₃ [trimethoxy(propyl)silane]", "r²SCAN+rVV10": -1.01, "rev-vdW-DF2": -0.83, "optB88-vdW": -1.33}, {"member": "SiMe₂(NMe₂)₂ [bis(dimethylamino)dimethylsilane]", "r²SCAN+rVV10": -0.94, "rev-vdW-DF2": -0.76, "optB88-vdW": -1.2}, {"member": "SiMe₃(NMe₂) [(dimethylamino)trimethylsilane]", "r²SCAN+rVV10": -0.8, "rev-vdW-DF2": -0.64, "optB88-vdW": -1.03}, {"member": "butanal", "r²SCAN+rVV10": -1.11, "rev-vdW-DF2": -0.91, "optB88-vdW": -1.38}, {"member": "hexyne [3-hexyne]", "r²SCAN+rVV10": -1.02, "rev-vdW-DF2": -0.85, "optB88-vdW": -1.3}, {"member": "pyridine", "r²SCAN+rVV10": -0.85, "rev-vdW-DF2": -0.71, "optB88-vdW": -1.12}]}, {"quantity": "the energy of the fastest reaction's top on the full layer, from the reactants, in eV", "methods_and_checks": ["Plane-wave PAW DFT on slabs in the DFT code. Learned potentials proposed the structures, r²SCAN+rVV10 converged them, and any other method is a single point on those. Energies have no zero-point terms. Each member has the fastest of its searched reactions, by transition-state theory at 250 °C and 10 Pa, so the sort can change along the series. A product can fall back until its by-product leaves, or until a further step uses it up, which is assumed to take a second. An H atom that splits off an arriving molecule on a metal is assumed not to return. The layer is one packing in a small periodic cell, on an ideal slab, and a missing molecule repeats in every cell. A real layer has a range of gaps, and boundaries and dirt, and can spread aside to make room. A co-reactant can also change it, as by hydrolysing a silane's remaining ligands. So these numbers don't say whether a real film grows. No barrier in a layer has been checked against a measurement. Forty cases on layers were searched again, from another seed and with twice the effort. In r²SCAN+rVV10, 76 bound states moved by 0.06 eV on average (5% of the binding), and three were lower by 0.2 to 0.9 eV. 126 reactions' tops moved by 0.15 eV (13% of their mean distance from the gas's level): 12 were lower by 0.2 to 1.3 eV, and 14 higher by 0.2 to 1.0. So the fastest rate at 250 °C moved over a hundredfold on 17 of 75 faces. Both searches share their potentials and their rules for sites, and can miss the same path. These are calculated steps on ideal slabs, and no forecast of whether or where a film grows, even where the methods agree. A rule that we built on such steps called 22 of 50 published cases of selective deposition rightly (44%), where always saying “no selectivity” gets 25."], "members": [{"member": "AcOH [acetic acid]", "note": "Hf(OtBu)₄ → C₁₆H₃₅HfO₄* + H*, by C–H scission. Its top is a constrained structure, and no saddle. Somewhere on its path inhibitors have moved across the face, with no barrier calculated for that.", "r²SCAN+rVV10": 3.86, "rev-vdW-DF2": 4.37, "optB88-vdW": 4.0}, {"member": "BuSH [butanethiol]", "note": "Hf(OtBu)₄ → C₁₆H₃₅HfO₄* + H*, by C–H scission. Its top is a constrained structure, and no saddle. Somewhere on its path inhibitors have moved across the face, with no barrier calculated for that.", "r²SCAN+rVV10": 3.92, "rev-vdW-DF2": 4.54, "optB88-vdW": 4.0}, {"member": "EtOH [ethanol]", "note": "Hf(OtBu)₄ → C₁₆H₃₅HfO₄* + H*, by C–H scission. Somewhere on its path inhibitors have moved across the face, with no barrier calculated for that.", "r²SCAN+rVV10": 0.97, "rev-vdW-DF2": 1.37, "optB88-vdW": 0.97}, {"member": "Hacac [acetylacetone (enol)]", "note": "[C₅H₆O₂]H* + Hf(OtBu)₄ → [C₅H₆O₂]Hf(OtBu)₃* + tBuOH, where the inhibitor's group is in square brackets.", "r²SCAN+rVV10": -0.11, "rev-vdW-DF2": 0.12, "optB88-vdW": -0.47}, {"member": "Si(nPr)(OMe)₃ [trimethoxy(propyl)silane]", "note": "Hf(OtBu)₄ → C₁₆H₃₅HfO₄* + H*, by C–H scission. Somewhere on its path inhibitors have moved across the face, with no barrier calculated for that.", "r²SCAN+rVV10": 0.45, "rev-vdW-DF2": 0.75, "optB88-vdW": 0.28}, {"member": "SiMe₂(NMe₂)₂ [bis(dimethylamino)dimethylsilane]", "note": "Hf(OtBu)₄ → C₁₆H₃₅HfO₄* + H*, by C–H scission. Somewhere on its path inhibitors have moved across the face, with no barrier calculated for that.", "r²SCAN+rVV10": 1.14, "rev-vdW-DF2": 1.45, "optB88-vdW": 0.98}, {"member": "SiMe₃(NMe₂) [(dimethylamino)trimethylsilane]", "note": "Hf(OtBu)₄ → C₁₆H₃₅HfO₄* + H*, by C–H scission. Somewhere on its path inhibitors have moved across the face, with no barrier calculated for that.", "r²SCAN+rVV10": 0.52, "rev-vdW-DF2": 0.77, "optB88-vdW": 0.28}, {"member": "butanal", "note": "Hf(OtBu)₄ → C₁₆H₃₅HfO₄* + H*, by C–H scission. Somewhere on its path inhibitors have moved across the face, with no barrier calculated for that.", "r²SCAN+rVV10": 0.8, "rev-vdW-DF2": 1.0, "optB88-vdW": 0.48}, {"member": "hexyne [3-hexyne]", "note": "Hf(OtBu)₄ → C₁₆H₃₅HfO₄* + H*, by C–H scission. Somewhere on its path inhibitors have moved across the face, with no barrier calculated for that.", "r²SCAN+rVV10": 1.42, "rev-vdW-DF2": 1.72, "optB88-vdW": 1.28}, {"member": "pyridine", "note": "Hf(OtBu)₄ → C₁₆H₃₅HfO₄* + H*, by C–H scission. Its top is a constrained structure, and no saddle. Somewhere on its path inhibitors have moved across the face, with no barrier calculated for that.", "r²SCAN+rVV10": 3.31, "rev-vdW-DF2": 3.55, "optB88-vdW": 3.19}]}, {"quantity": "the whole precursor's adsorption energy on the layer with one molecule missing, in eV", "methods_and_checks": ["Plane-wave PAW DFT on slabs in the DFT code. Learned potentials proposed the structures, r²SCAN+rVV10 converged them, and any other method is a single point on those. Energies have no zero-point terms. Each member has the fastest of its searched reactions, by transition-state theory at 250 °C and 10 Pa, so the sort can change along the series. A product can fall back until its by-product leaves, or until a further step uses it up, which is assumed to take a second. An H atom that splits off an arriving molecule on a metal is assumed not to return. The layer is one packing in a small periodic cell, on an ideal slab, and a missing molecule repeats in every cell. A real layer has a range of gaps, and boundaries and dirt, and can spread aside to make room. A co-reactant can also change it, as by hydrolysing a silane's remaining ligands. So these numbers don't say whether a real film grows. No barrier in a layer has been checked against a measurement. Forty cases on layers were searched again, from another seed and with twice the effort. In r²SCAN+rVV10, 76 bound states moved by 0.06 eV on average (5% of the binding), and three were lower by 0.2 to 0.9 eV. 126 reactions' tops moved by 0.15 eV (13% of their mean distance from the gas's level): 12 were lower by 0.2 to 1.3 eV, and 14 higher by 0.2 to 1.0. So the fastest rate at 250 °C moved over a hundredfold on 17 of 75 faces. Both searches share their potentials and their rules for sites, and can miss the same path. These are calculated steps on ideal slabs, and no forecast of whether or where a film grows, even where the methods agree. A rule that we built on such steps called 22 of 50 published cases of selective deposition rightly (44%), where always saying “no selectivity” gets 25."], "members": [{"member": "AcOH [acetic acid]", "r²SCAN+rVV10": -0.76, "rev-vdW-DF2": -0.61, "optB88-vdW": -1.01}, {"member": "BuSH [butanethiol]", "r²SCAN+rVV10": -0.83, "rev-vdW-DF2": -0.72, "optB88-vdW": -1.14}, {"member": "EtOH [ethanol]", "r²SCAN+rVV10": -0.91, "rev-vdW-DF2": -0.75, "optB88-vdW": -1.18}, {"member": "Hacac [acetylacetone (enol)]", "r²SCAN+rVV10": -1.29, "rev-vdW-DF2": -1.05, "optB88-vdW": -1.53}, {"member": "Si(nPr)(OMe)₃ [trimethoxy(propyl)silane]", "r²SCAN+rVV10": -1.26, "rev-vdW-DF2": -1.01, "optB88-vdW": -1.53}, {"member": "SiMe₂(NMe₂)₂ [bis(dimethylamino)dimethylsilane]", "r²SCAN+rVV10": -1.44, "rev-vdW-DF2": -1.2, "optB88-vdW": -1.7}, {"member": "SiMe₃(NMe₂) [(dimethylamino)trimethylsilane]", "r²SCAN+rVV10": -1.24, "rev-vdW-DF2": -0.97, "optB88-vdW": -1.5}, {"member": "butanal", "r²SCAN+rVV10": -1.27, "rev-vdW-DF2": -1.0, "optB88-vdW": -1.57}, {"member": "hexyne [3-hexyne]", "r²SCAN+rVV10": -0.89, "rev-vdW-DF2": -0.74, "optB88-vdW": -1.12}, {"member": "pyridine", "r²SCAN+rVV10": -0.91, "rev-vdW-DF2": -0.75, "optB88-vdW": -1.19}]}, {"quantity": "the energy of the fastest reaction's top on the layer with one molecule missing, from the reactants, in eV", "methods_and_checks": ["Plane-wave PAW DFT on slabs in the DFT code. Learned potentials proposed the structures, r²SCAN+rVV10 converged them, and any other method is a single point on those. Energies have no zero-point terms. Each member has the fastest of its searched reactions, by transition-state theory at 250 °C and 10 Pa, so the sort can change along the series. A product can fall back until its by-product leaves, or until a further step uses it up, which is assumed to take a second. An H atom that splits off an arriving molecule on a metal is assumed not to return. The layer is one packing in a small periodic cell, on an ideal slab, and a missing molecule repeats in every cell. A real layer has a range of gaps, and boundaries and dirt, and can spread aside to make room. A co-reactant can also change it, as by hydrolysing a silane's remaining ligands. So these numbers don't say whether a real film grows. No barrier in a layer has been checked against a measurement. Forty cases on layers were searched again, from another seed and with twice the effort. In r²SCAN+rVV10, 76 bound states moved by 0.06 eV on average (5% of the binding), and three were lower by 0.2 to 0.9 eV. 126 reactions' tops moved by 0.15 eV (13% of their mean distance from the gas's level): 12 were lower by 0.2 to 1.3 eV, and 14 higher by 0.2 to 1.0. So the fastest rate at 250 °C moved over a hundredfold on 17 of 75 faces. Both searches share their potentials and their rules for sites, and can miss the same path. These are calculated steps on ideal slabs, and no forecast of whether or where a film grows, even where the methods agree. A rule that we built on such steps called 22 of 50 published cases of selective deposition rightly (44%), where always saying “no selectivity” gets 25."], "members": [{"member": "AcOH [acetic acid]", "note": "Hf(OtBu)₄ → C₁₆H₃₅HfO₄* + H*, by C–H scission.", "r²SCAN+rVV10": 1.15, "rev-vdW-DF2": 1.65, "optB88-vdW": 1.26}, {"member": "BuSH [butanethiol]", "note": "Hf(OtBu)₄ → C₁₆H₃₅HfO₄* + H*, by C–H scission.", "r²SCAN+rVV10": 1.23, "rev-vdW-DF2": 1.71, "optB88-vdW": 1.08}, {"member": "EtOH [ethanol]", "note": "Hf(OtBu)₄ → C₁₆H₃₅HfO₄* + H*, by C–H scission. Somewhere on its path inhibitors have moved across the face, with no barrier calculated for that.", "r²SCAN+rVV10": 0.14, "rev-vdW-DF2": 0.61, "optB88-vdW": 0.16}, {"member": "Hacac [acetylacetone (enol)]", "note": "[C₅H₆O₂]H* + Hf(OtBu)₄ → [C₅H₆O₂]Hf(OtBu)₃* + tBuOH, where the inhibitor's group is in square brackets.", "r²SCAN+rVV10": -0.5, "rev-vdW-DF2": -0.2, "optB88-vdW": -0.71}, {"member": "Si(nPr)(OMe)₃ [trimethoxy(propyl)silane]", "note": "Hf(OtBu)₄ → C₁₆H₃₅HfO₄* + H*, by C–H scission.", "r²SCAN+rVV10": -0.55, "rev-vdW-DF2": -0.23, "optB88-vdW": -0.66}, {"member": "SiMe₂(NMe₂)₂ [bis(dimethylamino)dimethylsilane]", "note": "Hf(OtBu)₄ → C₁₆H₃₅HfO₄* + H*, by C–H scission.", "r²SCAN+rVV10": -0.63, "rev-vdW-DF2": -0.35, "optB88-vdW": -0.75}, {"member": "SiMe₃(NMe₂) [(dimethylamino)trimethylsilane]", "note": "Hf(OtBu)₄ → C₁₆H₃₅HfO₄* + H*, by C–H scission. Somewhere on its path inhibitors have moved across the face, with no barrier calculated for that.", "r²SCAN+rVV10": -0.62, "rev-vdW-DF2": -0.3, "optB88-vdW": -0.74}, {"member": "butanal", "note": "Hf(OtBu)₄ → C₁₆H₃₅HfO₄* + H*, by C–H scission.", "r²SCAN+rVV10": -0.28, "rev-vdW-DF2": 0.09, "optB88-vdW": -0.26}, {"member": "hexyne [3-hexyne]", "note": "Hf(OtBu)₄ → C₁₆H₃₅HfO₄* + H*, by C–H scission.", "r²SCAN+rVV10": 0.61, "rev-vdW-DF2": 0.93, "optB88-vdW": 0.59}, {"member": "pyridine", "note": "Hf(OtBu)₄ → C₁₆H₃₅HfO₄* + H*, by C–H scission. Somewhere on its path inhibitors have moved across the face, with no barrier calculated for that.", "r²SCAN+rVV10": 1.22, "rev-vdW-DF2": 1.58, "optB88-vdW": 1.27}]}]}